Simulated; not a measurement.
{"subject": "Diffusion of the Si interstitial along the coincidence interface of B20 CoSi(001) with bcc Ta(110)", "series": ["Interstitials diffusing along the coincidence interface of B20 CoSi(001) with bcc Ta(110), in which the moving element changes", "Diffusion of the Si interstitial along interfaces of CoSi (B20), in which the liner or cap changes"], "method": "Plane-wave PAW r²SCAN, at a cutoff of 510 eV, with no spin–orbit coupling, zero-point energy, tunnelling or entropy. The periodic cell has 204 sites and one defect, 8.8 Å from its images. Its size is fixed, as are the atoms at its second interface, 13.6 Å away through the CoSi and 9.3 Å on the other side. The perfect crystal's cell has 128 sites, and meshes that are about as dense. The perfect crystal's lowest form was also relaxed in r²SCAN in a cell of 432 sites. That changes its lowest energy by -0.32 eV in r²SCAN, and the segregation energies count from there. PBEsol and RPBE take r²SCAN's change. The perfect crystal's barriers are still the smaller cell's. A learned potential proposed the defect's forms and the hops between them, some of several atoms at once, from 4.5 Å into the CoSi, where heights are negative, to 1.0 Å beyond the interface. An optimiser of ours then relaxed on r²SCAN's forces the forms that might be lowest, and the forms and saddles of the lowest routes, aiming at 0.03 eV/Å, on 3 k-points and with a Gaussian smearing of 0.25 eV. Those runs had no spin. Hops in which atoms pass from site to site in a ring round the cell, or that take an antisite about half its width from the rest of the defect, were left out. Each relaxed hop was traced from end to end, in steps that move no atom by more than about 1 Å, so a short one may have no points but its ends and its top. No frequencies were calculated. Each energy is a single point on 22 k-points, with a search for lower electronic states, extrapolated from a smearing of 0.15 eV. There the program solves a few k-points and interpolates to the rest, and the search's trials take a coarser mesh. The other methods are such single points on r²SCAN's deciding structures, on 22 k-points, scaled to their own volume of CoSi: PBEsol (390 eV, lengths × 1.0007) and RPBE (390 eV, lengths × 1.0174). Lengths, charges and moments are r²SCAN's. A route is a chain of hops that carries the defect on without end, at least partly along the named direction, and its migration barrier is its highest point over that defect's lowest form. Forms with Si on the other element's site, beside an extra atom of that, were sought too, and a barrier counts from one if it's lowest. Hops to them weren't sought systematically, though any that turned up count, and that atom wasn't followed away. The clean interface has the crystal's composition, and a strongly bound defect may mean that a real one doesn't. Each migration barrier counts from the lowest state in its own cell, so where the interface binds the mover it can have a higher one than the crystal and still carry more.", "known_errors": "In random cases without a gap, a second search, twice as hard and on another potential, changed the easiest direction's value by 0.03 eV on average (2% of the mean value), and by over 0.1 eV in 4 of 32, and the other direction's by 0.02 eV on average (1% of the mean value), and by over 0.1 eV in 3 of 32. In tests, mostly of metals' grain boundaries, a new search in a cell of about twice the area changed the easiest direction's value by 0.15 eV on average (8% of the mean value), and by over 0.1 eV in 7 of 12, and the other direction's by 0.13 eV on average (6% of the mean value), and by over 0.1 eV in 3 of 11. One ordered boundary or interface at 0 K isn't a real one, which is more disordered and has many routes. ", "lab_check": "This sort missed its lab check, of activation energies along wires' interfaces. Differences between liners or caps were off by 0.39 eV, or 128% of their measured size. Real liners and caps are often amorphous, and ours are crystals.", "clean_interface": {"method": "r²SCAN", "surface_cells_of_wire_and_partner": [6, 15], "angle_between_their_shortest_lattice_vectors_deg": 1.0, "wire_strain_percent": 0, "partner_principal_strains_percent": [2.7, -3.2], "wire_thickness_A": 13.6, "partner_thickness_A": 9.3, "wire_atoms_in_a_full_layer": 24, "wire_atoms_added_at_the_interface": 0, "wires_outer_layers": [{"atoms": 24, "spacing_from_the_partners_first_layer_A": 2.4}], "pairs_across_the_interface": {"Co-Ta": {"shortest_A": 2.35, "within_3.55_A": {"pairs_per_nm2": 30.4, "mean_A": 2.98}}, "Si-Ta": {"shortest_A": 2.47, "within_3.37_A": {"pairs_per_nm2": 27.8, "mean_A": 2.87}}}, "work_of_separation_J_m2": 3.81, "work_of_parting_one_layer_within_the_wire_J_m2": 3.12, "doubts": ["Some of these results are doubtful; see the notes after them."], "found_by": "learned potentials' searches over translations and the number of the wire's formula units, with the lowest forms relaxed in r²SCAN. The orientation and termination were chosen, and the interface was kept sharp.", "notes_on_the_results": {"doubts": ["It has an electronic state 0.09 eV a cell below the one in which it was relaxed."]}}, "doubts": ["Some of these results are doubtful; see the notes after them."], "in_the_perfect_crystal": [{"defect": "the Si interstitial", "searched": {"PET-MAD": {"starts": 164, "forms": 5, "paths": 324}, "r²SCAN": {"forms": 5, "paths": 11, "further_tops_looked_at": 16}}, "forms": [{"form": "A", "antisites": ["Si on Co"], "atoms_between_sites": ["Co"], "Si_atom_farthest_off_a_site": {"neighbours_A": {"Co": [2.04, 2.46, 2.46, 2.46], "Si": [2.27, 2.43, 2.43, 2.43]}, "next_atom_beyond_those_A": 2.78, "Voronoi_volume_A3": 10.9, "from_the_nearest_Si_site_A": 2.07, "Bader_charge_e": 0.74}, "host_atoms_well_off_their_sites": 2, "over_the_lowest_form_eV": {"r²SCAN": 0.0}}, {"form": "B", "atoms_between_sites": ["Si"], "Si_atom_farthest_off_a_site": {"neighbours_A": {"Co": [2.12, 2.32, 2.32, 2.32, 2.47, 2.47, 2.47], "Si": [2.15, 2.15, 2.15]}, "next_atom_beyond_those_A": 3.4, "Voronoi_volume_A3": 8.9, "from_the_nearest_Si_site_A": 1.57}, "host_atoms_well_off_their_sites": 1, "over_the_lowest_form_eV": {"r²SCAN": 0.55}}, {"form": "C", "atoms_between_sites": ["Si", "Si"], "Si_atom_farthest_off_a_site": {"neighbours_A": {"Co": [2.14, 2.21, 2.26, 2.37, 2.38, 2.38], "Si": [2.14, 2.17, 2.19]}, "next_atom_beyond_those_A": 2.99, "Voronoi_volume_A3": 9.0, "from_the_nearest_Si_site_A": 1.23}, "host_atoms_well_off_their_sites": 2, "over_the_lowest_form_eV": {"r²SCAN": 0.59}}, {"form": "D", "antisites": ["Si on Co"], "atoms_between_sites": ["Co"], "Si_atom_farthest_off_a_site": {"neighbours_A": {"Co": [2.03, 2.29, 2.37, 2.42, 2.55], "Si": [2.21, 2.41, 2.44, 2.63, 2.65, 2.66]}, "next_atom_beyond_those_A": 3.22, "Voronoi_volume_A3": 10.2, "from_the_nearest_Si_site_A": 1.82}, "host_atoms_well_off_their_sites": 2, "over_the_lowest_form_eV": {"r²SCAN": 0.75}}, {"form": "E", "antisites": ["Si on Co"], "atoms_between_sites": ["Co", "Si"], "Si_atom_farthest_off_a_site": {"neighbours_A": {"Co": [2.03, 2.2, 2.33, 2.6], "Si": [2.27, 2.43, 2.46, 2.5, 2.51]}, "next_atom_beyond_those_A": 2.85, "Voronoi_volume_A3": 10.3, "from_the_nearest_Si_site_A": 1.98, "Bader_charge_e": 0.61}, "host_atoms_well_off_their_sites": 3, "over_the_lowest_form_eV": {"r²SCAN": 0.78}}], "main_hops": [{"hop": 1, "between_forms": ["C", "C"], "atoms_that_move_A": [["Si", 0.78]], "Si_at_the_top": {"neighbours_A": {"Co": [2.06, 2.08, 2.42, 2.44, 2.47, 2.56], "Si": [2.14, 2.31, 2.33]}, "next_atom_beyond_those_A": 2.69, "Voronoi_volume_A3": 9.6}, "top": "Its higher end, as no barrier was found between the two.", "top_over_its_two_ends_eV": {"r²SCAN": [0.0, 0.0]}, "top_over_the_lowest_form_eV": {"r²SCAN": 0.59}}, {"hop": 2, "between_forms": ["C", "C"], "atoms_that_move_A": [["Si", 1.22], ["Si", 1.15], ["Si", 1.08]], "Si_at_the_top": {"neighbours_A": {"Co": [2.12, 2.13, 2.21, 2.26, 2.43], "Si": [2.12, 2.15, 2.19]}, "next_atom_beyond_those_A": 2.77, "Voronoi_volume_A3": 8.8}, "top_over_its_two_ends_eV": {"r²SCAN": [0.22, 0.22]}, "top_over_the_lowest_form_eV": {"r²SCAN": 0.8}}], "lowest_route_in_any_direction": {"hops_in_a_repeat": 4, "repeat_A": 4.38, "highest_hop": 2, "migration_barrier_eV": {"r²SCAN": 0.8, "PBEsol": 0.77, "RPBE": 0.69}}}], "at_the_interface": [{"defect": "the Si interstitial", "searched": {"PET-MAD": {"starts": 396, "forms": 43, "paths": 515}, "r²SCAN": {"forms": 14, "paths": 10, "further_tops_looked_at": 11}}, "forms": [{"form": "A", "atoms_between_sites": ["Si", "Si"], "Si_atom_farthest_off_a_site": {"height_A": -0.11, "neighbours_A": {"Si": [2.26, 2.37], "Co": [2.27, 2.37, 2.76], "Ta": [2.42, 2.47, 2.6, 2.67]}, "next_atom_beyond_those_A": 3.35, "Voronoi_volume_A3": 12.4, "from_the_nearest_Si_site_A": 1.39, "Bader_charge_e": -0.44, "moment_muB": -0.0}, "host_atoms_well_off_their_sites": 2, "over_the_lowest_form_eV": {"r²SCAN": 0.0}}, {"form": "B", "atoms_between_sites": ["Si", "Ta"], "Si_atom_farthest_off_a_site": {"height_A": -0.07, "neighbours_A": {"Co": [2.19, 2.24], "Si": [2.41, 2.43, 2.86], "Ta": [2.42, 2.43, 2.6, 2.63]}, "next_atom_beyond_those_A": 3.45, "Voronoi_volume_A3": 12.3, "from_the_nearest_Si_site_A": 2.2, "Bader_charge_e": -0.47, "moment_muB": -0.0}, "host_atoms_well_off_their_sites": 1, "over_the_lowest_form_eV": {"r²SCAN": 0.22}}, {"form": "C", "atoms_between_sites": ["Si", "Ta"], "Si_atom_farthest_off_a_site": {"height_A": 0.22, "neighbours_A": {"Co": [2.16, 2.36], "Ta": [2.43, 2.44, 2.44, 2.61], "Si": [2.46]}, "next_atom_beyond_those_A": 2.82, "Voronoi_volume_A3": 12.6, "from_the_nearest_Si_site_A": 2.58, "Bader_charge_e": -0.52, "moment_muB": -0.01}, "host_atoms_well_off_their_sites": 1, "over_the_lowest_form_eV": {"r²SCAN": 0.3}}, {"form": "D", "atoms_between_sites": ["Si"], "Si_atom_farthest_off_a_site": {"height_A": -0.22, "neighbours_A": {"Co": [2.12, 2.21], "Ta": [2.41, 2.45, 2.52], "Si": [2.49, 2.5, 2.57]}, "next_atom_beyond_those_A": 3.02, "Voronoi_volume_A3": 12.3, "from_the_nearest_Si_site_A": 2.47, "Bader_charge_e": -0.06, "moment_muB": 0.01}, "host_atoms_well_off_their_sites": 1, "over_the_lowest_form_eV": {"r²SCAN": 0.31}}, {"form": "E", "atoms_between_sites": ["Co", "Si", "Si"], "Si_atom_farthest_off_a_site": {"height_A": -0.58, "neighbours_A": {"Co": [2.15, 2.33, 2.76], "Si": [2.35, 2.57, 2.61], "Ta": [2.51, 2.57, 2.77]}, "next_atom_beyond_those_A": 2.92, "Voronoi_volume_A3": 12.4, "from_the_nearest_Si_site_A": 2.22, "Bader_charge_e": 0.04, "moment_muB": -0.01}, "host_atoms_well_off_their_sites": 2, "over_the_lowest_form_eV": {"r²SCAN": 0.43}}, {"form": "F", "atoms_between_sites": ["Si"], "Si_atom_farthest_off_a_site": {"height_A": -0.1, "neighbours_A": {"Si": [2.27, 2.33], "Co": [2.36, 2.49, 2.57], "Ta": [2.43, 2.44, 2.54, 2.72]}, "next_atom_beyond_those_A": 3.26, "Voronoi_volume_A3": 12.3, "from_the_nearest_Si_site_A": 1.68, "Bader_charge_e": -0.48, "moment_muB": -0.0}, "host_atoms_well_off_their_sites": 1, "over_the_lowest_form_eV": {"r²SCAN": 0.44}}, {"form": "G", "atoms_between_sites": ["Si"], "Si_atom_farthest_off_a_site": {"height_A": -0.21, "neighbours_A": {"Co": [2.09, 2.22], "Ta": [2.38, 2.42], "Si": [2.46, 2.49, 2.49]}, "next_atom_beyond_those_A": 2.79, "Voronoi_volume_A3": 11.9, "from_the_nearest_Si_site_A": 2.27, "Bader_charge_e": -0.08, "moment_muB": 0.0}, "host_atoms_well_off_their_sites": 1, "over_the_lowest_form_eV": {"r²SCAN": 0.46}}, {"form": "H", "atoms_between_sites": ["Si"], "Si_atom_farthest_off_a_site": {"height_A": 0.8, "neighbours_A": {"Co": [2.28], "Ta": [2.33, 2.34, 2.45, 2.5, 2.56], "Si": [2.43, 2.94]}, "next_atom_beyond_those_A": 3.48, "Voronoi_volume_A3": 12.9, "from_the_nearest_Si_site_A": 2.39, "Bader_charge_e": -0.8, "moment_muB": -0.0}, "host_atoms_well_off_their_sites": 1, "over_the_lowest_form_eV": {"r²SCAN": 0.6}}, {"form": "I", "atoms_between_sites": ["Si"], "Si_atom_farthest_off_a_site": {"height_A": -0.13, "neighbours_A": {"Co": [2.09, 2.37], "Ta": [2.4, 2.42, 2.63, 2.68], "Si": [2.4, 2.52, 2.71]}, "next_atom_beyond_those_A": 3.06, "Voronoi_volume_A3": 11.9, "from_the_nearest_Si_site_A": 2.37, "Bader_charge_e": -0.17, "moment_muB": 0.01}, "host_atoms_well_off_their_sites": 1, "over_the_lowest_form_eV": {"r²SCAN": 0.6}}, {"form": "J", "atoms_between_sites": ["Co", "Si", "Si"], "Si_atom_farthest_off_a_site": {"height_A": -2.08, "neighbours_A": {"Co": [2.12, 2.18, 2.48, 2.51, 2.6], "Si": [2.24, 2.45, 2.47, 2.56]}, "next_atom_beyond_those_A": 2.8, "Voronoi_volume_A3": 10.9, "from_the_nearest_Si_site_A": 1.35, "moment_muB": 0.0}, "host_atoms_well_off_their_sites": 3, "over_the_lowest_form_eV": {"r²SCAN": 0.71}}, {"form": "K", "atoms_between_sites": ["Si", "Ta", "Ta"], "Si_atom_farthest_off_a_site": {"height_A": 0.4, "neighbours_A": {"Co": [2.16, 2.6], "Ta": [2.37, 2.48, 2.49, 2.5, 2.81], "Si": [2.42]}, "next_atom_beyond_those_A": 3.0, "Voronoi_volume_A3": 12.9, "from_the_nearest_Si_site_A": 2.44, "Bader_charge_e": -0.54, "moment_muB": -0.0}, "host_atoms_well_off_their_sites": 2, "over_the_lowest_form_eV": {"r²SCAN": 0.8}}], "main_hops": [{"hop": 1, "between_forms": ["A", "E"], "atoms_that_move_A": [["Si", 2.76], ["Si", 2.26], ["Si", 1.44], ["Co", 1.43], ["Si", 0.82]], "Si_at_the_top": {"height_A": -0.96, "neighbours_A": {"Co": [2.09, 2.48, 2.52, 2.53], "Si": [2.22, 2.34, 2.79], "Ta": [2.67, 2.72, 2.76]}, "next_atom_beyond_those_A": 3.18, "Voronoi_volume_A3": 12.2, "moment_muB": -0.01}, "top_over_its_two_ends_eV": {"r²SCAN": [1.52, 1.1]}, "top_over_the_lowest_form_eV": {"r²SCAN": 1.52}}, {"hop": 2, "between_forms": ["B", "J"], "atoms_that_move_A": [["Si", 2.55], ["Si", 1.99], ["Si", 1.16], ["Co", 0.98]], "Si_at_the_top": {"height_A": -0.42, "neighbours_A": {"Co": [2.05, 2.21, 2.49], "Si": [2.33], "Ta": [2.42, 2.48, 2.66]}, "next_atom_beyond_those_A": 3.02, "Voronoi_volume_A3": 12.4, "Bader_charge_e": 0.16, "moment_muB": -0.0}, "top_over_its_two_ends_eV": {"r²SCAN": [1.35, 0.87]}, "top_over_the_lowest_form_eV": {"r²SCAN": 1.58}}, {"hop": 3, "between_forms": ["F", "H"], "atoms_that_move_A": [["Si", 3.04]], "Si_at_the_top": {"height_A": 1.47, "neighbours_A": {"Ta": [2.31, 2.35, 2.46, 2.48, 2.5]}, "next_atom_beyond_those_A": 3.0, "Voronoi_volume_A3": 15.1, "Bader_charge_e": -0.9, "moment_muB": 0.0}, "top_over_its_two_ends_eV": {"r²SCAN": [1.14, 0.98]}, "top_over_the_lowest_form_eV": {"r²SCAN": 1.59}}, {"hop": 4, "between_forms": ["K", "A"], "atoms_that_move_A": [["Si", 2.4], ["Si", 2.09], ["Ta", 0.92]], "Si_at_the_top": {"height_A": -0.22, "neighbours_A": {"Co": [2.09, 2.19, 2.66], "Si": [2.4], "Ta": [2.45, 2.45, 2.62]}, "next_atom_beyond_those_A": 2.99, "Voronoi_volume_A3": 12.7, "Bader_charge_e": 0.09, "moment_muB": -0.0}, "top_over_its_two_ends_eV": {"r²SCAN": [0.9, 1.71]}, "top_over_the_lowest_form_eV": {"r²SCAN": 1.71}}], "lowest_route_along_[100]": {"hops_in_a_repeat": 10, "repeat_A": {"[100]": 4.38, "[010]": 13.15}, "highest_hop": 4, "migration_barrier_eV": {"r²SCAN": 1.71, "PBEsol": 1.71, "RPBE": 1.54}}, "lowest_route_along_[010]": {"hops_in_a_repeat": 10, "repeat_A": {"[100]": 4.38, "[010]": 13.15}, "highest_hop": 4, "migration_barrier_eV": {"r²SCAN": 1.71, "PBEsol": 1.71, "RPBE": 1.54}}}], "result": {"in the perfect crystal": {"migration_barrier_eV": {"r²SCAN": 0.8, "PBEsol": 0.77, "RPBE": 0.69}}, "along [100]": {"migration_barrier_eV": {"r²SCAN": 1.71, "PBEsol": 1.71, "RPBE": 1.54}}, "along [010]": {"migration_barrier_eV": {"r²SCAN": 1.71, "PBEsol": 1.71, "RPBE": 1.54}}, "segregation_energy_eV_negative_if_bound": {"r²SCAN": -4.62, "PBEsol": -4.64, "RPBE": -4.21}, "easiest_top_over_the_lowest_state_in_the_perfect_crystal_eV": {"r²SCAN": -2.91, "PBEsol": -2.93, "RPBE": -2.67}, "easiest_direction_less_the_perfect_crystal_eV": {"r²SCAN": 0.9, "PBEsol": 0.94, "RPBE": 0.85}, "agreement": "The methods agree on the sign. In r²SCAN, PBEsol and RPBE the migration barrier is higher along the interface. They span 0.09 eV, or 10% of the largest.", "with_the_segregation_energy_counted": {"about": "That difference plus the segregation energy is the change in the activation energy of the flux that this defect carries, while it's dilute and in equilibrium with the perfect crystal. A strongly bound one soon fills its sites, and then gains less. Another defect may carry more.", "easiest_direction_less_the_perfect_crystal_eV": {"r²SCAN": -3.71, "PBEsol": -3.7, "RPBE": -3.36}, "agreement": "The methods agree on the sign. In r²SCAN, PBEsol and RPBE that flux has a lower activation energy along the interface. They span 0.35 eV, or 9% of the largest."}, "log10_rates": {"about": "The common logarithm of (kT/h) exp(−E/kT), per second, with that migration barrier as E. The prefactor is assumed, and entropies and correlation are left out, so it may be off by a few powers of ten. It's for a defect that is already there.", "at_100_C": {"easiest direction": {"r²SCAN": -10.2, "PBEsol": -10.2, "RPBE": -7.9, "spread": 2.3}, "perfect crystal": {"r²SCAN": 2.1, "PBEsol": 2.5, "RPBE": 3.6, "spread": 1.5}}, "at_400_C": {"easiest direction": {"r²SCAN": 0.3, "PBEsol": 0.3, "RPBE": 1.6, "spread": 1.3}, "perfect crystal": {"r²SCAN": 7.2, "PBEsol": 7.4, "RPBE": 8.0, "spread": 0.8}}}}, "structures": {"of": "the Si interstitial, at the interface, relaxed in r²SCAN", "cell_A": [[8.7644, 0.0, 0.0], [-4.3822, 13.1466, 0.0], [-0.8282, -0.6811, 22.8936]], "interface_at_z_A": 11.45, "symbols": "Co Co Co Co Co Co Co Co Co Co Co Co Ta Ta Ta Ta Ta Ta Ta Ta Ta Ta Ta Ta Ta Ta Ta Si Si Si Si Si Si Si Si Si Si Si Si Co Co Co Co Co Co Co Co Co Co Co Co Co Co Co Co Co Co Co Co Co Co Co Co Co Co Co Co Co Co Co Co Co Co Co Co Co Co Co Co Co Co Co Co Co Co Co Co Co Co Co Co Co Co Co Co Co Co Co Co Ta Ta Ta Ta Ta Ta Ta Ta Ta Ta Ta Ta Ta Ta Ta Ta Ta Ta Ta Ta Ta Ta Ta Ta Ta Ta Ta Ta Ta Ta Ta Ta Ta Ta Ta Ta Ta Ta Ta Ta Ta Ta Ta Ta Ta Si Si Si Si Si Si Si Si Si Si Si Si Si Si Si Si Si Si Si Si Si Si Si Si Si Si Si Si Si Si Si Si Si Si Si Si Si Si Si Si Si Si Si Si Si Si Si Si Si Si Si Si Si Si Si Si Si Si Si Si Si", "lowest_form_A": [[-0.5, -0.01, 21.45], [-0.6, 4.45, 21.7], [-0.56, 8.58, 21.59], [3.72, -0.1, 21.54], [3.93, 4.42, 21.62], [3.66, 8.49, 21.63], [-3.72, 10.83, 22.2], [0.77, 2.18, 22.44], [0.71, 6.45, 22.45], [0.72, 10.88, 22.38], [5.14, 2.09, 22.17], [5.09, 6.52, 22.61], [1.08, 1.31, 19.65], [-2.51, 11.92, 19.54], [-1.59, 9.25, 19.4], [-0.61, 6.58, 19.52], [0.18, 3.87, 19.54], [6.81, 1.23, 19.33], [3.39, 11.87, 19.34], [4.35, 9.3, 19.47], [5.11, 6.6, 19.8], [6.05, 3.89, 19.73], [4.04, 1.22, 19.43], [0.45, 11.75, 19.55], [1.36, 9.17, 19.64], [2.21, 6.53, 19.49], [3.07, 3.84, 19.44], [2.82, 10.68, 21.5], [-1.28, 2.25, 21.52], [-1.61, 6.48, 21.77], [-1.36, 10.79, 21.54], [2.89, 2.19, 21.57], [2.98, 6.43, 21.85], [1.58, -0.13, 22.22], [1.64, 4.31, 22.17], [1.54, 8.58, 22.36], [6.01, -0.08, 21.81], [6.0, 4.26, 22.44], [-2.85, 8.64, 21.87], [3.74, 10.61, 0.78], [8.1, 1.84, 0.7], [-0.65, 6.24, 0.95], [-0.69, 10.57, 0.74], [3.76, 1.86, 0.76], [3.73, 6.15, 0.93], [-1.94, 12.78, 1.63], [2.49, 4.0, 1.74], [2.44, 8.4, 1.75], [2.48, 12.78, 1.67], [6.84, 3.99, 1.73], [-1.9, 8.4, 1.8], [0.27, 0.56, 2.92], [0.28, 4.91, 3.04], [0.26, 9.34, 3.0], [4.66, 0.56, 2.94], [4.66, 4.9, 3.04], [4.65, 9.35, 3.02], [-2.84, 11.53, 3.86], [1.54, 2.73, 3.9], [1.54, 7.1, 3.93], [1.52, 11.53, 3.86], [5.93, 2.72, 3.9], [5.92, 7.1, 3.95], [3.71, 10.61, 5.13], [-0.65, 1.82, 5.18], [-0.64, 6.18, 5.2], [-0.65, 10.6, 5.14], [3.72, 1.82, 5.18], [3.73, 6.16, 5.2], [-1.93, 12.8, 6.05], [2.46, 3.98, 6.15], [2.45, 8.38, 6.06], [2.45, 12.8, 6.04], [6.85, 3.99, 6.13], [-1.92, 8.36, 6.06], [0.28, 0.56, 7.35], [0.28, 4.92, 7.42], [0.26, 9.3, 7.31], [4.63, 0.56, 7.36], [4.68, 4.88, 7.39], [4.63, 9.32, 7.26], [-2.86, 11.48, 8.15], [1.53, 2.72, 8.39], [1.54, 7.1, 8.3], [1.51, 11.54, 8.19], [5.92, 2.69, 8.31], [5.99, 7.04, 8.25], [3.7, 10.54, 9.43], [-0.64, 1.77, 9.58], [-0.59, 6.13, 9.84], [-0.66, 10.56, 9.4], [3.71, 1.72, 9.78], [3.76, 6.17, 9.5], [-2.06, 12.57, 10.35], [2.53, 4.01, 10.52], [2.46, 8.49, 10.33], [2.51, 12.64, 10.36], [6.72, 3.96, 10.45], [-1.96, 8.48, 10.38], [2.43, 10.59, 12.51], [3.11, 7.68, 12.77], [4.13, 5.27, 12.32], [4.95, 2.78, 12.47], [5.87, 0.11, 12.51], [-0.47, 10.62, 12.19], [0.27, 7.84, 12.36], [1.1, 5.21, 12.64], [2.09, 2.74, 12.65], [3.04, 0.18, 12.48], [-3.2, 10.76, 12.8], [-2.64, 7.82, 12.67], [-1.67, 5.22, 12.56], [-0.84, 2.6, 12.42], [0.05, 0.06, 12.3], [3.42, 11.88, 14.79], [4.27, 9.2, 14.95], [5.13, 6.56, 14.92], [6.01, 3.96, 14.9], [6.91, 1.36, 14.83], [0.51, 11.82, 14.77], [1.35, 9.19, 14.79], [2.16, 6.55, 14.98], [3.14, 3.98, 14.91], [4.01, 1.35, 14.84], [-2.38, 11.95, 14.93], [-1.53, 9.24, 14.83], [-0.72, 6.59, 14.87], [0.14, 3.94, 14.91], [1.04, 1.36, 14.82], [0.07, 0.03, 17.13], [-3.44, 10.52, 17.18], [-2.61, 7.85, 17.22], [-1.73, 5.23, 17.27], [-0.86, 2.62, 17.16], [5.85, -0.02, 17.08], [2.37, 10.48, 17.15], [3.25, 7.89, 17.24], [4.15, 5.29, 17.28], [5.01, 2.66, 17.22], [2.97, -0.0, 17.16], [-0.52, 10.53, 17.12], [0.32, 7.92, 17.2], [1.18, 5.26, 17.21], [2.06, 2.61, 17.18], [-4.17, 12.85, 0.73], [0.23, 4.08, 0.9], [0.2, 8.45, 0.9], [0.23, 12.84, 0.82], [4.65, 4.05, 0.85], [4.6, 8.47, 0.97], [-2.8, 10.64, 1.57], [1.59, 1.87, 1.61], [1.59, 6.24, 1.7], [1.58, 10.65, 1.62], [5.99, 1.86, 1.54], [5.98, 6.24, 1.77], [3.78, 11.48, 3.0], [-0.6, 2.67, 3.02], [-0.6, 7.08, 3.1], [-0.62, 11.47, 2.98], [3.8, 2.68, 3.04], [3.77, 7.06, 3.08], [2.42, 0.51, 3.8], [2.42, 4.85, 3.88], [2.39, 9.27, 3.85], [6.8, 0.52, 3.81], [6.81, 4.85, 3.89], [-1.98, 9.28, 3.86], [-4.16, 12.85, 5.19], [0.23, 4.04, 5.27], [0.21, 8.43, 5.22], [0.22, 12.85, 5.2], [4.61, 4.02, 5.26], [4.59, 8.43, 5.19], [-2.8, 10.64, 5.97], [1.59, 1.87, 6.06], [1.58, 6.22, 6.07], [1.57, 10.64, 5.99], [5.97, 1.87, 6.05], [5.99, 6.2, 6.06], [3.76, 11.47, 7.33], [-0.58, 2.71, 7.48], [-0.59, 7.03, 7.48], [-0.6, 11.49, 7.34], [3.75, 2.66, 7.53], [3.77, 7.0, 7.36], [2.43, 0.48, 8.25], [2.38, 4.84, 8.3], [2.37, 9.27, 8.13], [6.78, 0.49, 8.2], [-1.92, 4.85, 8.32], [-1.98, 9.24, 8.13], [-4.18, 12.75, 9.56], [0.26, 3.99, 10.16], [0.2, 8.42, 9.68], [0.2, 12.73, 9.97], [4.61, 3.99, 9.75], [4.57, 8.34, 9.3], [-2.78, 10.55, 10.21], [1.48, 1.64, 10.46], [1.77, 6.35, 10.52], [1.45, 10.56, 10.23], [6.04, 1.71, 10.41], [5.89, 6.26, 10.45], [-4.43, 9.28, 11.33]], "top_of_the_easiest_route_A": [[-0.5, -0.01, 21.45], [-0.6, 4.45, 21.7], [-0.56, 8.58, 21.59], [3.72, -0.1, 21.54], [3.93, 4.42, 21.62], [3.66, 8.49, 21.63], [-3.72, 10.83, 22.2], [0.77, 2.18, 22.44], [0.71, 6.45, 22.45], [0.72, 10.88, 22.38], [5.14, 2.09, 22.17], [5.09, 6.52, 22.61], [1.08, 1.31, 19.65], [-2.51, 11.92, 19.54], [-1.59, 9.25, 19.4], [-0.61, 6.58, 19.52], [0.18, 3.87, 19.54], [6.81, 1.23, 19.33], [3.39, 11.87, 19.34], [4.35, 9.3, 19.47], [5.11, 6.6, 19.8], [6.05, 3.89, 19.73], [4.04, 1.22, 19.43], [0.45, 11.75, 19.55], [1.36, 9.17, 19.64], [2.21, 6.53, 19.49], [3.07, 3.84, 19.44], [2.82, 10.68, 21.5], [-1.28, 2.25, 21.52], [-1.61, 6.48, 21.77], [-1.36, 10.79, 21.54], [2.89, 2.19, 21.57], [2.98, 6.43, 21.85], [1.58, -0.13, 22.22], [1.64, 4.31, 22.17], [1.54, 8.58, 22.36], [6.01, -0.08, 21.81], [6.0, 4.26, 22.44], [-2.85, 8.64, 21.87], [3.73, 10.6, 0.78], [8.09, 1.83, 0.7], [-0.66, 6.23, 0.94], [-0.7, 10.56, 0.74], [3.75, 1.85, 0.76], [3.72, 6.14, 0.93], [-1.95, 12.76, 1.63], [2.48, 3.98, 1.74], [2.43, 8.38, 1.74], [2.47, 12.76, 1.67], [6.83, 3.97, 1.72], [-1.92, 8.39, 1.8], [0.25, 0.53, 2.92], [0.26, 4.88, 3.03], [0.24, 9.32, 3.0], [4.63, 0.53, 2.94], [4.64, 4.87, 3.03], [4.63, 9.32, 3.02], [-2.87, 11.49, 3.87], [1.52, 2.69, 3.89], [1.52, 7.07, 3.92], [1.5, 11.49, 3.86], [5.91, 2.69, 3.89], [5.89, 7.07, 3.94], [3.69, 10.56, 5.13], [-0.68, 1.78, 5.17], [-0.68, 6.14, 5.19], [-0.69, 10.56, 5.15], [3.7, 1.77, 5.17], [3.7, 6.13, 5.18], [-1.96, 12.74, 6.06], [2.44, 3.92, 6.13], [2.43, 8.32, 6.02], [2.42, 12.75, 6.04], [6.82, 3.94, 6.11], [-1.95, 8.32, 6.08], [0.24, 0.52, 7.33], [0.26, 4.86, 7.38], [0.21, 9.25, 7.3], [4.59, 0.5, 7.36], [4.63, 4.84, 7.38], [4.62, 9.25, 7.3], [-2.92, 11.4, 8.21], [1.51, 2.66, 8.39], [1.53, 6.99, 8.22], [1.45, 11.49, 8.2], [5.89, 2.63, 8.3], [5.87, 6.98, 8.22], [3.53, 10.45, 9.3], [-0.68, 1.74, 9.6], [-0.58, 5.98, 9.69], [-0.64, 10.45, 9.46], [3.67, 1.64, 9.74], [3.72, 6.12, 9.51], [-2.12, 12.4, 10.44], [2.52, 3.95, 10.52], [2.45, 8.38, 10.29], [2.48, 12.56, 10.37], [6.69, 3.9, 10.42], [-1.85, 8.05, 10.21], [2.79, 10.5, 12.41], [3.12, 7.74, 12.53], [4.08, 5.28, 12.31], [4.93, 2.79, 12.47], [6.04, 0.19, 12.6], [0.03, 11.08, 12.32], [0.26, 7.96, 12.25], [1.05, 5.26, 12.62], [2.04, 2.78, 12.66], [3.06, 0.3, 12.52], [-3.15, 10.84, 13.04], [-2.78, 7.85, 12.57], [-1.71, 5.28, 12.52], [-0.89, 2.66, 12.44], [0.12, 0.1, 12.33], [3.47, 11.91, 14.84], [4.26, 9.18, 14.89], [5.1, 6.57, 14.87], [6.0, 4.01, 14.88], [6.94, 1.42, 14.88], [0.61, 11.92, 14.89], [1.4, 9.25, 14.73], [2.16, 6.61, 14.89], [3.12, 4.05, 14.91], [4.04, 1.43, 14.89], [-2.26, 12.06, 15.06], [-1.49, 9.27, 14.8], [-0.74, 6.67, 14.8], [0.12, 4.02, 14.9], [1.06, 1.41, 14.85], [0.09, 0.05, 17.16], [-3.42, 10.52, 17.19], [-2.6, 7.87, 17.19], [-1.73, 5.27, 17.25], [-0.86, 2.66, 17.17], [5.89, 0.01, 17.11], [2.39, 10.48, 17.16], [3.24, 7.9, 17.2], [4.14, 5.34, 17.26], [5.01, 2.71, 17.23], [3.0, 0.04, 17.21], [-0.5, 10.53, 17.13], [0.32, 7.93, 17.16], [1.18, 5.3, 17.2], [2.05, 2.66, 17.18], [-4.18, 12.84, 0.73], [0.22, 4.07, 0.9], [0.19, 8.44, 0.89], [0.21, 12.82, 0.82], [4.64, 4.04, 0.84], [4.59, 8.46, 0.97], [-2.81, 10.62, 1.57], [1.58, 1.85, 1.61], [1.58, 6.22, 1.69], [1.56, 10.63, 1.62], [5.98, 1.83, 1.54], [5.96, 6.23, 1.76], [3.76, 11.46, 3.0], [-0.62, 2.64, 3.01], [-0.62, 7.05, 3.1], [-0.64, 11.44, 2.99], [3.78, 2.65, 3.03], [3.75, 7.04, 3.08], [2.39, 0.47, 3.8], [2.4, 4.82, 3.87], [2.37, 9.24, 3.84], [6.77, 0.48, 3.8], [6.78, 4.81, 3.88], [-2.01, 9.24, 3.87], [-4.19, 12.8, 5.18], [0.2, 3.99, 5.25], [0.17, 8.39, 5.21], [0.18, 12.8, 5.2], [4.58, 3.98, 5.25], [4.57, 8.4, 5.21], [-2.83, 10.59, 6.0], [1.57, 1.82, 6.06], [1.56, 6.16, 6.03], [1.54, 10.6, 5.99], [5.94, 1.82, 6.04], [5.94, 6.16, 6.04], [3.73, 11.42, 7.31], [-0.61, 2.66, 7.48], [-0.66, 6.96, 7.47], [-0.67, 11.41, 7.39], [3.72, 2.6, 7.51], [3.75, 7.0, 7.38], [2.4, 0.38, 8.27], [2.36, 4.78, 8.28], [2.33, 9.14, 8.07], [6.73, 0.43, 8.2], [-1.97, 4.79, 8.27], [-2.05, 9.19, 8.2], [-4.23, 12.84, 9.45], [0.25, 3.91, 10.2], [0.26, 8.29, 9.54], [0.16, 12.66, 9.94], [4.57, 3.92, 9.72], [4.65, 8.41, 9.69], [-3.87, 10.98, 10.76], [1.49, 1.61, 10.48], [1.7, 6.26, 10.44], [1.46, 10.41, 10.22], [5.98, 1.66, 10.41], [5.84, 6.1, 10.37], [-1.8, 9.88, 11.23]]}, "notes_on_the_results": {"doubts": ["For the Si interstitial, at the interface: in r²SCAN, the cell without the defect is magnetic, which may be an artefact.", "For the Si interstitial, at the interface: the final single point at its lowest form is magnetic, which lowers it by 0.09 eV in r²SCAN, and it wasn't relaxed in that state.", "For the Si interstitial, at the interface: the final single point at its highest point along [100] is magnetic, which lowers it by 0.14 eV in r²SCAN, and it wasn't relaxed in that state.", "For the Si interstitial, at the interface: the final single point at its highest point along [010] is magnetic, which lowers it by 0.14 eV in r²SCAN, and it wasn't relaxed in that state.", "For the Si interstitial, in the perfect crystal: its lowest form has an atom on another element's site, and might come apart.", "r²SCAN gives CoSi moments here that are probably that functional's error, and which have moved its values at such interfaces by up to about 30%. So the other methods are the better guide."]}, "run_times": ["search for forms and paths on the learned potential PET-MAD (205 atoms): 11,954 s on 16 vCPUs (AMD EPYC).", "r²SCAN relaxations of forms, paths and saddles in the DFT code, 30 runs (205 atoms): 248 to 5,199 s each on 16 vCPUs (AMD EPYC, AMD EPYC 9755, Intel Xeon, Intel Xeon 6975P-C).", "search for forms and paths on the learned potential PET-MAD, 21 runs (129 to 205 atoms): 3 to 4,339 s each on 8 vCPUs (AMD EPYC, Intel Xeon).", "r²SCAN single point, with a search for lower electronic states, in the DFT code, 24 runs (129 to 433 atoms): 36 to 663 s each on one H100.", "r²SCAN single point, with a search for lower electronic states, in the DFT code, in which at least one calculation stopped for want of memory: 248 s on 16 vCPUs (AMD EPYC).", "PBEsol stresses of the perfect crystal, for its lattice, in the DFT code (8 atoms): 11 s on 16 vCPUs (AMD EPYC).", "PBEsol single point, with a search for lower electronic states, in the DFT code, 4 runs (129 to 205 atoms): 20 to 33 s each on one H100.", "RPBE stresses of the perfect crystal, for its lattice, in the DFT code (8 atoms): 11 s on 16 vCPUs (AMD EPYC).", "RPBE single point, with a search for lower electronic states, in the DFT code, 4 runs (129 to 205 atoms): 21 to 37 s each on one H100.", "r²SCAN single point, with a search for lower electronic states, in the DFT code, 2 runs (128 to 204 atoms): 32 to 369 s each on one H200.", "PBEsol single point, with a search for lower electronic states, in the DFT code, 2 runs (128 to 204 atoms): 32 to 33 s each on one H200.", "RPBE single point, with a search for lower electronic states, in the DFT code, 2 runs (128 to 204 atoms): 20 to 43 s each on one H200.", "r²SCAN relaxations of forms, paths and saddles in the DFT code, 27 runs (129 atoms): 101 to 3,683 s each on 8 vCPUs (AMD EPYC, AMD EPYC 9755, Intel Xeon).", "r²SCAN relaxation (129 atoms): 127 s on 8 vCPUs (AMD EPYC).", "r²SCAN relaxation (433 atoms): 21 s on one H100."]}